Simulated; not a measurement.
{"property": "energy of a planar fault in a random alloy", "host": "Ag", "host_structure": "fcc", "alloy": "Ag(1−x)Au(x) at x = 0.75", "fault": "midpoint of the slip by 1/6[1 1 -2] on (1 1 1)", "series": ["The midpoint of the slip by 1/6[1 1 -2] on (1 1 1) in fcc Ag(1−x)Au(x)"], "definition": "The energy is the excess over the same cell before it slips, for each unit of area. The midpoint lies at or near the top of the slip's barrier. It's the mean over six planes, each slipped in turn, with no atoms changing places, and so with no segregation. The alloy is taken as random, in the host's structure, and needn't be stable so.", "method": "r²SCAN, with plane waves and PAW, in a leaning periodic cell of 72 atoms with no vacuum, and one fault in its 14 Å. The cell is a special quasirandom one of our own making, with as many guests in each plane, annealed so that their pairs, and the changes in those on slipping, are near a random alloy's. Its volume and atoms were relaxed. After each slip the atoms and the cell's height relaxed again, with each atomic plane's centre held sideways. The plane waves faded out smoothly about a cutoff of 420 eV, with Gaussian smearing of 0.2 eV, and energies are taken to zero width. It was relaxed on 3×3×2 k-points, and its energy is on 6×6×4. The DFT code's search for lower electronic states ran on each final structure, on the coarser mesh, and included magnetic ones. PBEsol and RPBE repeated every slip as single points on r²SCAN's structures, at 330 and 330 eV. The structures were scaled by 0.988 for PBEsol and 1.026 for RPBE, which brings the pure host to that functional's own volume. There is no spin–orbit coupling, and no vibration or temperature. r²SCAN took 3 such cells, from different seeds, and the energy is their mean. The other methods took the first alone, and add r²SCAN's change from that to the mean. The details below are the first's.", "known_errors": "The energy of slip hasn't been checked against measurements. Denser k-meshes moved three metallic alloys' energies by about 2 mJ/m² or less, which is up to a third of a small one. Six pure metals in this short cell were within 3 mJ/m² of their own records, which is 16% for Ag. Dilute cells from different seeds can be alike, and then understate the error. ", "fault_energy_mJ_per_m2": {"r2SCAN": 89.0, "PBEsol": 104, "RPBE": 80.8}, "agreement": "The methods agree on the sign. They span 23.2, or 25% of their mean size.", "by_cell_r2SCAN_mJ_per_m2": [88.6, 88.7, 89.6], "by_slip_mJ_per_m2": {"r2SCAN": [87.4, 88.6, 88.0, 95.1, 86.3, 86.6], "PBEsol": [103, 104, 103, 108, 102, 102], "RPBE": [79.4, 80.1, 79.6, 85.0, 79.2, 79.1]}, "standard_deviation_of_single_slips_r2SCAN_mJ_per_m2": 3.3, "at_the_fault_r2SCAN": {"on_the_coarser_mesh_mJ_per_m2": 87.0, "expansion_along_the_normal_ang": 0.08, "bonds_across_a_plane": {"Ag–Ag": {"count": 1.5, "mean_ang": 2.848}, "Ag–Au": {"count": 9.0, "mean_ang": 2.848}, "Au–Au": {"count": 13.5, "mean_ang": 2.851}}}, "before_the_slip_r2SCAN": {"a_ang": 4.119, "a_over_the_host's": 1.0033, "bonds_in_the_cell": {"Ag–Ag": {"count": 26.0, "mean_ang": 2.912}, "Ag–Au": {"count": 164.0, "mean_ang": 2.908}, "Au–Au": {"count": 242.0, "mean_ang": 2.915}}, "mean_bader_charges_e": {"Au": -0.08, "Ag": 0.24}, "cell_ang": [[8.737, -5.044, 0.0], [0.0, 10.088, 0.0], [0.0, 0.0, 14.267]], "atoms_ang": ["Au 1.448 0.843 1.185", "Ag 2.915 3.367 1.191", "Au 4.358 0.841 1.186", "Au 5.819 3.382 1.174", "Au 7.286 0.830 1.184", "Au -0.004 8.406 1.193", "Ag 1.454 5.882 1.191", "Ag 2.906 -1.681 1.185", "Au 4.357 5.900 1.181", "Au 5.824 -1.680 1.204", "Au 7.281 -4.186 1.198", "Au 0.009 3.362 1.194", "Au 2.915 1.667 3.567", "Au 4.369 4.204 3.562", "Au 5.824 1.674 3.571", "Au 7.264 4.207 3.571", "Au -0.010 6.711 3.569", "Au 1.439 -0.850 3.565", "Au 2.912 6.722 3.557", "Au 4.369 -0.844 3.570", "Ag 5.824 -3.350 3.573", "Ag 7.289 -0.838 3.566", "Ag 0.001 1.684 3.568", "Au 1.469 4.194 3.559", "Au -0.015 0.010 5.950", "Au 1.460 2.513 5.945", "Au 2.911 -0.003 5.949", "Ag 4.370 2.508 5.943", "Ag 5.831 -0.007 5.947", "Ag 7.278 2.516 5.940", "Au -0.010 5.042 5.944", "Au 1.444 7.559 5.951", "Au 2.920 5.028 5.954", "Au 4.379 -2.519 5.938", "Au 5.831 5.041 5.939", "Au 7.286 -2.505 5.937", "Ag 1.458 0.842 8.320", "Au 2.901 3.348 8.327", "Au 4.382 0.836 8.317", "Au 5.835 3.340 8.306", "Ag 7.283 0.841 8.317", "Au -0.002 8.416 8.333", "Au 1.440 5.881 8.325", "Au 2.924 -1.674 8.314", "Au 4.373 5.868 8.318", "Au 5.845 -1.685 8.339", "Au 7.293 -4.204 8.340", "Ag -0.006 3.363 8.316", "Au 2.894 1.697 10.700", "Au 4.366 4.202 10.703", "Au 5.837 1.684 10.697", "Ag 7.292 4.200 10.704", "Au 0.000 6.725 10.698", "Au 1.459 -0.821 10.701", "Au 2.916 6.727 10.694", "Au 4.379 -0.834 10.703", "Au 5.851 -3.374 10.710", "Ag 7.276 -0.844 10.702", "Ag -0.003 1.679 10.699", "Au 1.427 4.200 10.694", "Ag 0.001 0.000 13.080", "Au 1.444 2.535 13.075", "Au 2.901 0.018 13.079", "Au 4.366 2.545 13.087", "Au 5.823 -0.007 13.077", "Au 7.294 2.522 13.070", "Au 0.004 5.033 13.074", "Au 1.459 7.571 13.092", "Ag 2.909 5.056 13.080", "Au 4.362 -2.519 13.074", "Au 5.838 5.054 13.066", "Ag 7.278 -2.526 13.083"]}, "run_times": ["r²SCAN relaxation of the perfect crystal, in the DFT code (1 atoms): 11 s on 8 vCPUs (AMD EPYC).", "r²SCAN relaxation and single point of the perfect alloy, in the DFT code, 3 runs (72 atoms): 692 to 951 s each on 16 vCPUs (AMD EPYC).", "r²SCAN relaxation and single point of the alloy, slipped on one plane, in the DFT code, 18 runs (72 atoms): 662 to 2,473 s each on 16 vCPUs (AMD EPYC, Intel Xeon).", "PBEsol search for the perfect crystal's volume, in the DFT code (1 atoms): 5 s on 8 vCPUs (AMD EPYC).", "PBEsol single points on r²SCAN's structures, in the DFT code, 7 runs (72 atoms): 197 to 918 s each on 16 vCPUs (AMD EPYC, AMD EPYC 9R45, Intel Xeon).", "RPBE search for the perfect crystal's volume, in the DFT code (1 atoms): 6 s on 8 vCPUs (AMD EPYC).", "RPBE single points on r²SCAN's structures, in the DFT code, 7 runs (72 atoms): 256 to 802 s each on 16 vCPUs (AMD EPYC, AMD EPYC 9755, Intel Xeon, Intel Xeon 6975P-C)."]}